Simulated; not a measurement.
{"formula": "Y3Ni2Rh4", "space_group": "P-1", "property": "plasma frequency and Fermi velocity", "method": {"name": "r²SCAN", "program": "The DFT code and BoltzTraP2 26.3.1", "known_error": "In our tests on 28 metals, its plasma frequencies missed the measured ones by 13% in the median and were mostly too high, most of all in the magnets Fe and FeSn, at 1.7 and 2.6 times the measured."}, "caution": "Some of these results are doubtful; see the notes after them.", "structure": {"cell": {"a": 5.095, "b": 5.145, "c": 12.977, "alpha": 87.98, "beta": 88.84, "gamma": 62.3}, "sites": [["Y", "2i", 0.1599, 0.1664, 0.2082], ["Y", "2i", 0.1669, 0.1714, 0.4568], ["Y", "2i", 0.4957, 0.5094, 0.1235], ["Ni", "1a", 0, 0, 0], ["Ni", "1d", 0.5, 0, 0], ["Ni", "2i", 0.3385, 0.33, 0.6672], ["Rh", "1c", 0, 0.5, 0], ["Rh", "1h", 0.5, 0.5, 0.5], ["Rh", "2i", 0.1609, 0.6696, 0.3316], ["Rh", "2i", 0.1825, 0.1566, 0.8361], ["Rh", "2i", 0.3372, 0.8304, 0.6672]], "relaxed_in": "r²SCAN", "starting_structure": "a guess, made by putting other elements into another crystal's structure, and relaxing or resizing it with learned potentials"}, "values": {"plasma_frequency_eV": null, "rms_fermi_velocity_1e5_m_per_s": null, "resistivity_times_mean_free_path_1e-16_ohm_m2": null}, "ground_state": {"method": "r²SCAN", "program": "dft", "energy_above_hull_meV_per_atom": 12, "magnetic_order": "none"}, "notes_on_the_results": {"notes": ["The sums over the Fermi surface are at 300 K, without spin–orbit coupling. The plasma frequency is Drude's, unscreened. All electrons are taken to have one mean free path λ, which isn't calculated. Correlations that make electrons heavier are left out. The figures below failed a check, so they are only a guide, and aren't given as values.", "The plasma frequency is 2.89 eV at 26° from [111], 2.76 at 36° from [10−1] and 2.58 at 30° from [1−11], with a root mean square of 2.75. The root-mean-square velocity is 2.59 × 10⁵ m/s. On their own k-mesh, these sums have 0.72 states per eV and atom at the Fermi level.", "The resistivity times λ is 16.8 × 10⁻¹⁶ Ω m² at 11° from [110], 18.3 at 32° from [1−1−1] and 20.6 at 19° from [1−11], with a harmonic mean of 18.4.", "These figures aren't quite converged: between the two densest k-meshes that were used, the lowest, the middle and the highest plasma frequency differ by 0.09, 0.08 and 0.10 eV, and their root mean square by 3%.", "These figures fail our check of the slopes at some points, where the interpolated ones are about 7% too shallow."]}, "run_times": {"this_property": ["r²SCAN single point with band energies, 27 runs (18 atoms, 192 k-points): from 27 s (bands at 136 k-points) to 2.2 min (bands at 586 k-points) on 16 vCPUs, summing to 32 min.", "BoltzTraP2, band interpolation and Boltzmann transport, 4 runs (18 atoms): from 4 s (11 bands, 136 irreducible k-points) to 63 s (12 bands, 2,926 irreducible k-points) on 4 vCPUs (AMD EPYC), summing to 80 s.", "BoltzTraP2, band interpolation and Boltzmann transport (18 atoms, 12 bands, 8,210 irreducible k-points): 2.8 min on 32 vCPUs (AMD EPYC).", "Together these used 10 vCPU-hours."]}}